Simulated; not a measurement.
{"material": "P-3m1 CaMg₂Bi₂(0001) on Fm-3m PbS(111)", "family": "junctions of semiconductors and insulators", "design": {"substrate": "PbS", "film": "CaMg2Bi2", "fit": 1}, "method": "One abrupt interface between two stoichiometric slabs in vacuum, at 0 K, with the film strained to the substrate. Indices are on the axes of each space group's standard setting. Each crystal was relaxed beforehand in r²SCAN+rVV10 in VASP. The learned potential PET-MAD ranked its faces and endings, and with D3 chose the arrangement, and but for magnetic metals and some other magnets set the film's thinning and inner displacements and each slab's far face, which DFT holds as they are. r²SCAN+rVV10 in our DFT code (PAW, 480 eV, dipole correction) relaxed up to 6 Å on each side of the interface, and the same atoms of each slab alone, for up to three pairs of endings. The values are those of the pair with the highest work of separation less the cost of its two cuts, which is the potential's less what the bare slabs gain in DFT. Band edges are those of the unstrained bulk crystals in HSE06, plus any spin–orbit shift, lined up by the atoms' potentials in each slab's middle, and followed to the interface along any field there. The spin–orbit shifts of PbS and CaMg₂Bi₂ are HSE06's own, on that build. They're how far the whole zone's edges move, against the mean potential, when the coupling is turned on.", "check_against_measurements": {"summary": "The valence offsets were compared with published measurements on 103 pairs, whatever face was measured, and the conduction offsets on 40, many of them derived from measured gaps. They were 0.91 and 0.93 eV off (root mean square). Half of the valence offsets were within 0.38 eV, but 19 missed by over 1 eV, and the worst by 3.9 eV. Sorted afterwards, those with a face that is said to be made neutral by a partly filled plane, or with a warning of a field, did no better than predicting no change, and those with a gap of over 6 eV were about 1.2 eV off. The work and the dipole are unchecked. About a fifth of the library was added after this comparison: most of its magnets, ordered alloys and semimetals, every crystal of over 24 atoms, and those with Pr, Nd or a noble gas.", "properties": {"valence offset": {"bar": "missed, with a mean error in a change of 0.92 eV, against a bar of 0.35 and 1.76 for predicting no change", "least_change_taken_as_resolved": "0.95 eV"}, "conduction offset": {"bar": "missed, with a mean error in a change of 0.70 eV, against a bar of 0.35 and 1.42 for predicting no change", "least_change_taken_as_resolved": "0.95 eV"}}}, "known_limit": "Our DFT code often warns that a k-mesh, which is shifted off Γ, lacks the crystal's symmetry. For 107 bulk crystals with that warning, the HSE06 gaps were within 0.1 eV of VASP's. Its effect on the slabs is untested.", "warnings": ["Nothing tests how far the two crystals would react in time, or whether this interface could be grown. Other faces, endings or oxygen contents can give very different values."], "caution": "Some of these results are doubtful; see the notes after them.", "substrate": {"formula": "PbS", "space_group": "Fm-3m", "lattice_lengths_A": [5.944, 5.944, 5.944], "face": "(111)", "cells_in_the_ending": 2, "outer_planes_before_relaxing": "Pb, S₂ at 1.7 Å", "on_the_relaxed_bare_face": "each element's outermost atom lies at a depth of 0.0 Å for Pb and 1.3 Å for S", "hse06_gap_eV": 0.3, "r2scan_rvv10_gap_without_spin_orbit_coupling_eV": 0.59, "spin_orbit_coupling_included": true, "bare_ionisation_energy_eV": 4.01, "bare_electron_affinity_eV": 3.71}, "film": {"formula": "CaMg2Bi2", "space_group": "P-3m1", "lattice_lengths_A": [4.734, 4.734, 7.651], "face": "(0001)", "cells_in_the_ending": 1, "outer_planes_before_relaxing": "Mg, Bi at 1.0 Å, Ca at 2.8 Å", "on_the_relaxed_bare_face": "each element's outermost atom lies at a depth of 0.0 Å for Mg, 0.6 Å for Bi and 2.5 Å for Ca", "note": "The lattice lengths are the unstrained crystal's, and the bare levels the strained film's.", "hse06_gap_eV": 0.5, "r2scan_rvv10_gap_without_spin_orbit_coupling_eV": 1.05, "spin_orbit_coupling_included": true, "bare_ionisation_energy_eV": 3.49, "bare_electron_affinity_eV": 2.99}, "fit": "3 cells of CaMg₂Bi₂(0001) on 4 of PbS(111), with [01-10] along [01-1], in 61.2 Å² and 101 atoms; the film is strained by +2.5% and +2.5% in the plane and −1.6% along its normal", "values": {"valence_offset_eV": null, "conduction_offset_eV": null, "work_of_separation_J_per_m2": 0.86, "shortest_distance_across_A": 2.47, "interface_dipole_eV": null, "alignment": null}, "standard_errors": {}, "definitions": {"valence_offset_eV": "The film's valence edge less the substrate's.", "conduction_offset_eV": "The film's conduction edge less the substrate's.", "work_of_separation_J_per_m2": "The energy to part the interface into two relaxed slabs, with the film still strained.", "shortest_distance_across_A": "The shortest distance between an atom of the substrate and one of the film.", "interface_dipole_eV": "How far joining raises the film's levels against the substrate's, from where a common vacuum level puts them."}, "search": ["the learned potential PET-MAD, with D3's dispersion, relaxed 32 placings, and has a work of separation of 0.56 J/m² for this one", "PbS(111) is made neutral by a partly filled outer plane, and ends, before relaxing and in 2 cells of its face, in Pb, S₂ at 1.7 Å", "CaMg₂Bi₂ ends, before relaxing and in one cell of its face, in Mg, Bi at 1.0 Å, Ca at 2.8 Å"], "other_endings": [], "bonding": "shortest distance across 2.47 Å (Mg–S, the film's atom first); contacts within 1.17 times their covalent radii and 0.7 Å of both atoms' shortest: Mg–S 8.2 per nm² at 2.47–2.53 Å, Bi–Pb 6.5 per nm² at 3.08–3.35 Å, Mg–Pb 1.6 per nm² at 3.13 Å", "structure": {"cell_A": [[4.203, 7.28, 0.0], [-8.407, 0.0, 0.0], [0.0, 0.0, 60.48]], "symbols": "Pb S S Pb Pb S S Pb Pb S S Pb Pb S S Pb Pb S S Pb Pb S S Pb Pb S S Pb Pb S S Pb Pb S S Pb Pb S S Pb Pb S S Pb Pb S S Pb Pb S S Pb Pb S S Pb Mg Bi Ca Bi Mg Mg Bi Ca Bi Mg Mg Bi Ca Bi Mg Mg Bi Ca Bi Mg Mg Bi Ca Bi Mg Mg Bi Ca Bi Mg Mg Bi Ca Bi Mg Mg Bi Ca Bi Mg Mg Bi Ca Bi Mg", "substrate_atoms": 56, "positions_from_the_learned_potential_A": [[-2.1, 6.24, 7.59], [-4.2, 5.03, 8.9], [-2.11, 1.09, 9.11], [-4.21, 0.05, 10.74], [-2.1, 3.64, 10.75], [-2.1, 5.99, 12.51], [-4.2, 2.51, 12.42], [-2.1, 1.21, 14.2], [-4.2, 4.85, 14.2], [-4.2, 0.0, 15.91], [-2.1, 3.64, 15.91], [-4.2, 2.43, 17.63], [-2.1, 6.07, 17.63], [-2.1, 1.21, 19.34], [-4.2, 4.85, 19.34], [-2.1, 3.64, 21.06], [0.0, 0.0, 21.06], [-4.2, 2.43, 22.78], [-2.1, 6.07, 22.78], [-4.2, 4.85, 24.49], [-2.1, 1.21, 24.49], [-2.04, 3.62, 26.21], [-4.18, 7.23, 26.12], [-2.13, 6.16, 28.02], [-4.23, 2.32, 28.01], [-4.32, 5.06, 29.98], [-2.19, 1.26, 29.59], [-2.18, 3.58, 30.94], [2.11, 6.24, 7.59], [0.0, 5.03, 8.9], [-6.31, 1.09, 9.11], [-0.0, 0.05, 10.74], [-6.3, 3.64, 10.75], [2.1, 5.99, 12.51], [0.0, 2.51, 12.42], [-6.3, 1.21, 14.2], [0.0, 4.85, 14.2], [0.0, 0.0, 15.91], [2.1, 3.64, 15.91], [-0.0, 2.43, 17.63], [2.1, 6.07, 17.63], [-6.3, 1.21, 19.34], [0.0, 4.85, 19.34], [2.1, 3.64, 21.06], [-4.2, 0.0, 21.06], [-0.0, 2.43, 22.78], [2.1, 6.07, 22.78], [-0.0, 4.85, 24.49], [-6.3, 1.21, 24.49], [2.07, 3.69, 26.15], [-4.24, 0.03, 26.3], [2.08, 6.06, 27.95], [-0.1, 2.39, 27.86], [0.01, 4.77, 29.37], [-6.04, 1.13, 29.8], [1.65, 3.52, 31.24], [0.43, 5.88, 52.89], [3.24, 5.88, 52.37], [-2.37, 1.02, 50.44], [0.43, 5.88, 48.62], [3.24, 5.88, 47.66], [0.43, 5.88, 45.67], [3.23, 5.88, 44.72], [-2.37, 1.03, 42.9], [0.43, 5.88, 41.09], [3.24, 5.88, 40.14], [0.43, 5.88, 38.14], [3.24, 5.88, 37.21], [-2.43, 0.85, 35.33], [0.54, 5.87, 33.39], [-4.89, 6.01, 32.24], [-3.77, 3.45, 52.89], [-0.97, 3.45, 52.37], [-2.37, 5.88, 50.44], [-3.77, 3.46, 48.62], [-0.96, 3.45, 47.66], [-3.77, 3.46, 45.67], [-0.97, 3.46, 44.72], [-2.37, 5.88, 42.9], [-3.77, 3.46, 41.09], [-0.96, 3.45, 40.14], [-3.77, 3.46, 38.14], [-0.99, 3.46, 37.1], [-2.45, 6.09, 35.33], [-3.92, 3.32, 33.61], [-1.01, 3.48, 33.83], [0.43, 1.03, 52.89], [-5.17, 1.03, 52.37], [1.84, 3.45, 50.44], [0.43, 1.03, 48.62], [-5.17, 1.03, 47.66], [0.43, 1.03, 45.67], [-5.17, 1.03, 44.72], [1.83, 3.45, 42.9], [0.43, 1.03, 41.09], [-5.17, 1.03, 40.14], [0.43, 1.03, 38.14], [-5.17, 1.02, 37.22], [1.93, 3.44, 35.45], [0.51, 1.1, 33.4], [-5.07, 0.73, 32.05]], "relaxed_positions_A": [[-2.1, 6.24, 7.59], [-4.2, 5.03, 8.9], [-2.11, 1.09, 9.11], [-4.21, 0.05, 10.74], [-2.1, 3.64, 10.75], [-2.1, 5.99, 12.51], [-4.2, 2.51, 12.42], [-2.1, 1.21, 14.2], [-4.2, 4.85, 14.2], [-4.2, 0.0, 15.91], [-2.1, 3.64, 15.91], [-4.2, 2.43, 17.63], [-2.1, 6.07, 17.63], [-2.1, 1.21, 19.34], [-4.2, 4.85, 19.34], [-2.1, 3.64, 21.06], [0.0, 0.0, 21.06], [-4.2, 2.43, 22.78], [-2.1, 6.07, 22.78], [-4.2, 4.85, 24.49], [-2.1, 1.21, 24.49], [-2.01, 3.59, 26.17], [-4.2, 7.31, 26.12], [-2.21, 6.05, 27.97], [-4.31, 2.3, 27.98], [-4.28, 5.04, 29.86], [-2.28, 0.87, 29.93], [-2.28, 3.51, 31.11], [2.11, 6.24, 7.59], [0.0, 5.03, 8.9], [-6.31, 1.09, 9.11], [-0.0, 0.05, 10.74], [-6.3, 3.64, 10.75], [2.1, 5.99, 12.51], [0.0, 2.51, 12.42], [-6.3, 1.21, 14.2], [0.0, 4.85, 14.2], [0.0, 0.0, 15.91], [2.1, 3.64, 15.91], [0.0, 2.43, 17.63], [2.1, 6.07, 17.63], [-6.3, 1.21, 19.34], [0.0, 4.85, 19.34], [2.1, 3.64, 21.06], [-4.2, 0.0, 21.06], [0.0, 2.43, 22.78], [2.1, 6.07, 22.78], [0.0, 4.85, 24.49], [-6.3, 1.21, 24.49], [2.07, 3.53, 26.32], [-4.22, 0.05, 26.25], [2.06, 6.01, 27.93], [-0.03, 2.4, 27.88], [-0.0, 4.9, 29.44], [-6.13, 1.06, 29.66], [1.91, 3.42, 31.7], [0.38, 6.08, 52.88], [3.19, 6.08, 52.36], [-2.41, 1.22, 50.43], [0.39, 6.08, 48.61], [3.19, 6.08, 47.65], [0.38, 6.08, 45.66], [3.19, 6.08, 44.71], [-2.42, 1.22, 42.89], [0.39, 6.08, 41.08], [3.19, 6.08, 40.13], [0.38, 6.08, 38.13], [3.2, 6.08, 37.2], [-2.53, 1.01, 35.27], [0.54, 5.98, 33.37], [-5.1, 6.75, 31.52], [-3.82, 3.65, 52.88], [-1.02, 3.65, 52.36], [-2.41, 6.07, 50.43], [-3.82, 3.65, 48.61], [-1.01, 3.65, 47.65], [-3.82, 3.65, 45.66], [-1.02, 3.65, 44.71], [-2.42, 6.08, 42.89], [-3.82, 3.65, 41.08], [-1.01, 3.65, 40.13], [-3.82, 3.65, 38.13], [-1.03, 3.66, 37.11], [-2.53, 6.33, 35.23], [-3.9, 3.64, 33.72], [-1.04, 3.67, 33.97], [0.38, 1.22, 52.88], [-5.22, 1.22, 52.36], [1.79, 3.65, 50.43], [0.39, 1.23, 48.61], [-5.22, 1.22, 47.65], [0.38, 1.23, 45.66], [-5.22, 1.22, 44.71], [1.79, 3.65, 42.89], [0.39, 1.23, 41.08], [-5.22, 1.22, 40.13], [0.38, 1.23, 38.13], [-5.22, 1.21, 37.2], [1.91, 3.63, 35.47], [0.33, 1.27, 33.42], [-4.35, -0.25, 30.76]], "largest_force_eV_per_A": 0.07}, "notes_on_the_results": {"warnings": ["PbS's bare levels, and so the dipole, are those of its partly filled plane, and may be far from a real surface's. So may the line-up, where the crystals hardly bond.", "Spin–orbit coupling may close or invert PbS's gap, so its edges may be out by a few tenths of an eV.", "The joined cell has rearranged, moving an atom of Mg in CaMg₂Bi₂ by 2.5 Å, and another search could end elsewhere.", "The crystals have begun to react or mix, and the values include that. These atoms have lost at least half of their shortest bonds to their own crystal, and are bonded to the other: 1 Mg of CaMg₂Bi₂ (from Bi to S).", "The comparison with measurements had no search of the whole zone, and took every spin–orbit shift from r²SCAN, so it doesn't test how the edges of PbS and CaMg₂Bi₂ are found here."], "why_null": "Values of valence_offset_eV, conduction_offset_eV, interface_dipole_eV and alignment that aren't known to be sound are left out."}, "run_times": ["structure search with the learned potential PET-MAD and D3 (101 atoms): 175 s on 16 vCPUs (AMD EPYC).", "r²SCAN+rVV10 potentials and edges of a bulk crystal in our DFT code, 2 runs (2 to 5 atoms): 5 s each on 16 vCPUs (AMD EPYC).", "HSE06 band edges of a bulk crystal in our DFT code, 2 runs (2 to 5 atoms): 8 to 15 s each on 16 vCPUs (AMD EPYC).", "r²SCAN+rVV10 relaxation of a slab in our DFT code, 3 runs (45 to 101 atoms): 37 to 410 s each on 16 vCPUs (AMD EPYC, Intel Xeon).", "r²SCAN+rVV10 single point of a slab in our DFT code, 3 runs (45 to 101 atoms): 79 to 221 s each on 16 vCPUs (Intel Xeon).", "HSE06 band edges of PbS, at listed points and over the zone, in our DFT code (2 atoms): 9 s on 16 vCPUs (AMD EPYC).", "HSE06 band edges of PbS over the zone, without and with spin–orbit coupling, each started from r²SCAN, in our DFT code (2 atoms): 54 s on 16 vCPUs (Intel Xeon).", "HSE06 band edges of CaMg₂Bi₂, at listed points and over the zone, in our DFT code (5 atoms): 13 s on 16 vCPUs (AMD EPYC).", "HSE06 band edges of CaMg₂Bi₂ over the zone, without and with spin–orbit coupling, each started from r²SCAN, in our DFT code (5 atoms): 109 s on 16 vCPUs (Intel Xeon)."]}